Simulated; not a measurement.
{"subject": "Diffusion of the Si interstitial along the coincidence interface of tetragonal MoSi2(110) with Ru(0001)", "series": ["Interstitials diffusing along the coincidence interface of tetragonal MoSi2(110) with Ru(0001), in which the moving element changes", "Diffusion of the Si interstitial along interfaces of MoSi2 (C11b), in which the liner or cap changes"], "method": "Plane-wave PAW r²SCAN, at a cutoff of 450 eV, with no spin–orbit coupling, zero-point energy, tunnelling or entropy. The periodic cell has 202 sites and one defect, 11.9 Å from its images. Its size is fixed, as are the atoms at its second interface, 13.5 Å away through the MoSi2 and 8.6 Å on the other side. The perfect crystal's cell has 81 sites, and meshes that are about as dense. The perfect crystal's lowest form was also relaxed in r²SCAN in a cell of 432 sites. That changes its lowest energy by -0.67 eV in r²SCAN, -0.54 eV in PBEsol and -0.50 eV in RPBE, and the segregation energies count from there. The perfect crystal's barriers are still the smaller cell's. A learned potential proposed the defect's forms and the hops between them, some of several atoms at once, from 4.5 Å into the MoSi2, where heights are negative, to 1.0 Å beyond the interface. An optimiser of ours then relaxed on r²SCAN's forces the forms that might be lowest, and the forms and saddles of the lowest routes, aiming at 0.03 eV/Å, on 4 k-points and with a Gaussian smearing of 0.25 eV. Those runs had no spin. Hops in which atoms pass from site to site in a ring round the cell, or that take an antisite about half its width from the rest of the defect, were left out. Each relaxed hop was traced from end to end, in steps that move no atom by more than about 1 Å, so a short one may have no points but its ends and its top. No frequencies were calculated. Each energy is a single point on 21 k-points, with a search for lower electronic states, extrapolated from a smearing of 0.15 eV. There the program solves a few k-points and interpolates to the rest, and the search's trials take a coarser mesh. The other methods are such single points on r²SCAN's deciding structures, on 21 k-points, scaled to their own volume of MoSi2: PBEsol (360 eV, lengths × 0.9978) and RPBE (360 eV, lengths × 1.0101). Lengths, charges and moments are r²SCAN's. A route is a chain of hops that carries the defect on without end, at least partly along the named direction, and its migration barrier is its highest point over that defect's lowest form. Forms with Si on the other element's site, beside an extra atom of that, were sought too, and a barrier counts from one if it's lowest. Hops to them weren't sought systematically, though any that turned up count, and that atom wasn't followed away. The clean interface has the crystal's composition, and a strongly bound defect may mean that a real one doesn't. Each migration barrier counts from the lowest state in its own cell, so where the interface binds the mover it can have a higher one than the crystal and still carry more.", "known_errors": "In random cases without a gap, a second search, twice as hard and on another potential, changed the easiest direction's value by 0.03 eV on average (2% of the mean value), and by over 0.1 eV in 4 of 32, and the other direction's by 0.02 eV on average (1% of the mean value), and by over 0.1 eV in 3 of 32. In tests, mostly of metals' grain boundaries, a new search in a cell of about twice the area changed the easiest direction's value by 0.15 eV on average (8% of the mean value), and by over 0.1 eV in 7 of 12, and the other direction's by 0.13 eV on average (6% of the mean value), and by over 0.1 eV in 3 of 11. One ordered boundary or interface at 0 K isn't a real one, which is more disordered and has many routes. In MoSi2 and WSi2 a defect's energy can converge slowly with the cell's size. So a weak binding's sign may differ at a lower coverage. ", "lab_check": "This sort missed its lab check, of activation energies along wires' interfaces. Differences between liners or caps were off by 0.39 eV, or 128% of their measured size. Real liners and caps are often amorphous, and ours are crystals.", "clean_interface": {"method": "r²SCAN", "surface_cells_of_wire_and_partner": [7, 19], "angle_between_their_shortest_lattice_vectors_deg": 4.2, "wire_strain_percent": 0, "partner_principal_strains_percent": [1.6, 1.3], "wire_thickness_A": 13.5, "partner_thickness_A": 8.6, "wire_atoms_in_a_full_layer": 21, "wire_atoms_added_at_the_interface": 0, "wires_outer_layers": [{"atoms": 21, "spacing_from_the_partners_first_layer_A": 2.22}], "pairs_across_the_interface": {"Mo-Ru": {"shortest_A": 2.49, "within_3.6_A": {"pairs_per_nm2": 21.8, "mean_A": 2.98}}, "Si-Ru": {"shortest_A": 2.32, "within_3.08_A": {"pairs_per_nm2": 26.6, "mean_A": 2.64}}}, "work_of_separation_J_m2": 4.24, "work_of_parting_one_layer_within_the_wire_J_m2": 3.73, "found_by": "learned potentials' searches over translations and the number of the wire's formula units, with the lowest forms relaxed in r²SCAN. The orientation and termination were chosen, and the interface was kept sharp."}, "doubts": ["Some of these results are doubtful; see the notes after them."], "in_the_perfect_crystal": [{"defect": "the Si interstitial", "searched": {"PET-MAD": {"starts": 91, "forms": 2, "paths": 93}, "r²SCAN": {"forms": 1, "paths": 1, "further_tops_looked_at": 4}}, "forms": [{"form": "A", "atoms_between_sites": ["Si"], "Si_atom_farthest_off_a_site": {"neighbours_A": {"Si": [2.18, 2.18, 2.18, 2.18], "Mo": [2.52, 2.53, 2.53, 2.53]}, "next_atom_beyond_those_A": 3.62, "Voronoi_volume_A3": 10.6, "from_the_nearest_Si_site_A": 1.73}, "host_atoms_well_off_their_sites": 1, "over_the_lowest_form_eV": {"r²SCAN": 0.0}}], "main_hops": [{"hop": 1, "between_forms": ["A", "A"], "atoms_that_move_A": [["Si", 1.35], ["Si", 1.35]], "Si_at_the_top": {"neighbours_A": {"Si": [2.23, 2.23, 2.25, 2.33], "Mo": [2.41, 2.41, 2.52]}, "next_atom_beyond_those_A": 3.04, "Voronoi_volume_A3": 11.7}, "top_over_its_two_ends_eV": {"r²SCAN": [0.42, 0.42]}, "top_over_the_lowest_form_eV": {"r²SCAN": 0.42}}], "lowest_route_in_any_direction": {"hops_in_a_repeat": 1, "repeat_A": 3.2, "highest_hop": 1, "migration_barrier_eV": {"r²SCAN": 0.42, "PBEsol": 0.41, "RPBE": 0.38}}}], "at_the_interface": [{"defect": "the Si interstitial", "searched": {"PET-MAD": {"starts": 396, "forms": 44, "paths": 806}, "r²SCAN": {"forms": 12, "paths": 8, "further_tops_looked_at": 4}}, "forms": [{"form": "A", "atoms_between_sites": ["Ru", "Si"], "Si_atom_farthest_off_a_site": {"height_A": 0.56, "neighbours_A": {"Ru": [2.16, 2.16, 2.26, 2.61, 2.73], "Si": [2.34, 2.38], "Mo": [2.54]}, "next_atom_beyond_those_A": 3.3, "Voronoi_volume_A3": 11.5, "from_the_nearest_Si_site_A": 2.16, "Bader_charge_e": 1.25}, "host_atoms_well_off_their_sites": 1, "over_the_lowest_form_eV": {"r²SCAN": 0.0}}, {"form": "B", "atoms_between_sites": ["Ru", "Si"], "Si_atom_farthest_off_a_site": {"height_A": 0.82, "neighbours_A": {"Ru": [2.15, 2.17, 2.18, 2.43], "Si": [2.39], "Mo": [2.64]}, "next_atom_beyond_those_A": 2.96, "Voronoi_volume_A3": 12.1, "from_the_nearest_Si_site_A": 2.12, "Bader_charge_e": 1.59}, "host_atoms_well_off_their_sites": 2, "over_the_lowest_form_eV": {"r²SCAN": 0.05}}, {"form": "C", "atoms_between_sites": ["Si"], "Si_atom_farthest_off_a_site": {"height_A": 0.55, "neighbours_A": {"Ru": [2.16, 2.18, 2.25, 2.6, 2.81], "Si": [2.36, 2.37], "Mo": [2.55]}, "next_atom_beyond_those_A": 3.25, "Voronoi_volume_A3": 11.7, "from_the_nearest_Si_site_A": 2.04, "Bader_charge_e": 1.28}, "host_atoms_well_off_their_sites": 1, "over_the_lowest_form_eV": {"r²SCAN": 0.06}}, {"form": "D", "atoms_between_sites": ["Si"], "Si_atom_farthest_off_a_site": {"height_A": 0.5, "neighbours_A": {"Ru": [2.15, 2.16, 2.24, 2.65], "Si": [2.33, 2.38], "Mo": [2.52]}, "next_atom_beyond_those_A": 2.86, "Voronoi_volume_A3": 11.6, "from_the_nearest_Si_site_A": 1.99, "Bader_charge_e": 1.18}, "host_atoms_well_off_their_sites": 1, "over_the_lowest_form_eV": {"r²SCAN": 0.39}}, {"form": "E", "atoms_between_sites": ["Si", "Si"], "Si_atom_farthest_off_a_site": {"height_A": -2.03, "neighbours_A": {"Si": [2.23, 2.24, 2.3, 2.3], "Mo": [2.43, 2.44, 2.62, 2.64]}, "next_atom_beyond_those_A": 3.45, "Voronoi_volume_A3": 11.5, "from_the_nearest_Si_site_A": 1.49, "Bader_charge_e": -0.49}, "host_atoms_well_off_their_sites": 2, "over_the_lowest_form_eV": {"r²SCAN": 0.46}}, {"form": "F", "atoms_between_sites": ["Ru", "Si"], "Si_atom_farthest_off_a_site": {"height_A": 0.4, "neighbours_A": {"Ru": [2.17, 2.2, 2.36, 2.59], "Si": [2.25, 2.33], "Mo": [2.69]}, "next_atom_beyond_those_A": 2.81, "Voronoi_volume_A3": 11.6, "from_the_nearest_Si_site_A": 1.74, "Bader_charge_e": 1.08}, "host_atoms_well_off_their_sites": 2, "over_the_lowest_form_eV": {"r²SCAN": 0.48}}, {"form": "G", "atoms_between_sites": ["Ru", "Si"], "Si_atom_farthest_off_a_site": {"height_A": 0.64, "neighbours_A": {"Ru": [2.14, 2.17, 2.24, 2.54, 2.77], "Si": [2.4, 2.47], "Mo": [2.41]}, "next_atom_beyond_those_A": 3.17, "Voronoi_volume_A3": 11.3, "from_the_nearest_Si_site_A": 2.3, "Bader_charge_e": 1.26}, "host_atoms_well_off_their_sites": 2, "over_the_lowest_form_eV": {"r²SCAN": 0.6}}, {"form": "H", "atoms_between_sites": ["Si"], "Si_atom_farthest_off_a_site": {"height_A": 0.55, "neighbours_A": {"Ru": [2.15, 2.17, 2.2, 2.52], "Mo": [2.38], "Si": [2.42, 2.45]}, "next_atom_beyond_those_A": 3.15, "Voronoi_volume_A3": 11.6, "from_the_nearest_Si_site_A": 2.25, "Bader_charge_e": 1.39}, "host_atoms_well_off_their_sites": 1, "over_the_lowest_form_eV": {"r²SCAN": 0.66}}, {"form": "I", "atoms_between_sites": ["Ru", "Si"], "Si_atom_farthest_off_a_site": {"height_A": 0.67, "neighbours_A": {"Ru": [2.11, 2.16, 2.2, 2.45], "Mo": [2.37], "Si": [2.41, 2.68]}, "next_atom_beyond_those_A": 3.04, "Voronoi_volume_A3": 11.6, "from_the_nearest_Si_site_A": 2.45, "Bader_charge_e": 1.44}, "host_atoms_well_off_their_sites": 1, "over_the_lowest_form_eV": {"r²SCAN": 0.69}}, {"form": "J", "atoms_between_sites": ["Si", "Si"], "Si_atom_farthest_off_a_site": {"height_A": -2.06, "neighbours_A": {"Si": [2.21, 2.24, 2.27, 2.28], "Mo": [2.44, 2.46, 2.62, 2.63]}, "next_atom_beyond_those_A": 3.46, "Voronoi_volume_A3": 11.4, "from_the_nearest_Si_site_A": 1.53}, "host_atoms_well_off_their_sites": 2, "over_the_lowest_form_eV": {"r²SCAN": 0.95}}], "main_hops": [{"hop": 1, "between_forms": ["F", "J"], "atoms_that_move_A": [["Si", 1.27], ["Si", 1.12], ["Si", 0.82]], "Si_at_the_top": {"height_A": -1.95, "neighbours_A": {"Si": [2.22, 2.22, 2.24, 2.35], "Mo": [2.4, 2.43, 2.48]}, "next_atom_beyond_those_A": 3.0, "Voronoi_volume_A3": 11.6}, "top_over_its_two_ends_eV": {"r²SCAN": [0.54, 0.07]}, "top_over_the_lowest_form_eV": {"r²SCAN": 1.02}}, {"hop": 2, "between_forms": ["H", "G"], "atoms_that_move_A": [["Si", 2.63], ["Ru", 1.08]], "Si_at_the_top": {"height_A": 0.93, "neighbours_A": {"Ru": [2.16, 2.16, 2.23, 2.35], "Mo": [2.44]}, "next_atom_beyond_those_A": 2.7, "Voronoi_volume_A3": 12.3, "Bader_charge_e": 1.44}, "top_over_its_two_ends_eV": {"r²SCAN": [0.38, 0.44]}, "top_over_the_lowest_form_eV": {"r²SCAN": 1.04}}, {"hop": 3, "between_forms": ["E", "J"], "atoms_that_move_A": [["Si", 2.23], ["Si", 1.23]], "Si_at_the_top": {"height_A": -1.77, "neighbours_A": {"Si": [2.25, 2.3, 2.34, 2.45], "Mo": [2.37, 2.41, 2.53]}, "next_atom_beyond_those_A": 2.93, "Voronoi_volume_A3": 12.4, "Bader_charge_e": -0.14}, "top_over_its_two_ends_eV": {"r²SCAN": [0.67, 0.18]}, "top_over_the_lowest_form_eV": {"r²SCAN": 1.14}}, {"hop": 4, "between_forms": ["E", "I"], "atoms_that_move_A": [["Si", 1.86], ["Si", 1.54]], "Si_at_the_top": {"height_A": 0.25, "neighbours_A": {"Ru": [2.09, 2.13, 2.44, 2.5], "Mo": [2.26], "Si": [2.27, 2.51]}, "next_atom_beyond_those_A": 2.88, "Voronoi_volume_A3": 10.9, "Bader_charge_e": 0.96}, "top_over_its_two_ends_eV": {"r²SCAN": [0.73, 0.51]}, "top_over_the_lowest_form_eV": {"r²SCAN": 1.2}}], "lowest_route_along_[-111]": {"hops_in_a_repeat": 7, "repeat_A": {"[-111]": 11.28, "the normal to [-111]": 3.92}, "highest_hop": 4, "migration_barrier_eV": {"r²SCAN": 1.2, "PBEsol": 1.05, "RPBE": 1.02}}, "lowest_route_along_the_normal_to_[-111]": {"hops_in_a_repeat": 7, "repeat_A": {"[-111]": 11.28, "the normal to [-111]": 3.92}, "highest_hop": 4, "migration_barrier_eV": {"r²SCAN": 1.2, "PBEsol": 1.05, "RPBE": 1.02}}}], "result": {"in the perfect crystal": {"migration_barrier_eV": {"r²SCAN": 0.42, "PBEsol": 0.41, "RPBE": 0.38}}, "along [-111]": {"migration_barrier_eV": {"r²SCAN": 1.2, "PBEsol": 1.05, "RPBE": 1.02}}, "along the normal to [-111]": {"migration_barrier_eV": {"r²SCAN": 1.2, "PBEsol": 1.05, "RPBE": 1.02}}, "segregation_energy_eV_negative_if_bound": {"r²SCAN": -2.97, "PBEsol": -2.83, "RPBE": -2.74}, "easiest_top_over_the_lowest_state_in_the_perfect_crystal_eV": {"r²SCAN": -1.77, "PBEsol": -1.78, "RPBE": -1.73}, "easiest_direction_less_the_perfect_crystal_eV": {"r²SCAN": 0.78, "PBEsol": 0.64, "RPBE": 0.64}, "agreement": "The methods agree on the sign. In r²SCAN, PBEsol and RPBE the migration barrier is higher along the interface. They span 0.14 eV, or 18% of the largest.", "with_the_segregation_energy_counted": {"about": "That difference plus the segregation energy is the change in the activation energy of the flux that this defect carries, while it's dilute and in equilibrium with the perfect crystal. A strongly bound one soon fills its sites, and then gains less. Another defect may carry more.", "easiest_direction_less_the_perfect_crystal_eV": {"r²SCAN": -2.19, "PBEsol": -2.2, "RPBE": -2.11}, "agreement": "The methods agree on the sign. In r²SCAN, PBEsol and RPBE that flux has a lower activation energy along the interface. They span 0.09 eV, or 4% of the largest."}, "log10_rates": {"about": "The common logarithm of (kT/h) exp(−E/kT), per second, with that migration barrier as E. The prefactor is assumed, and entropies and correlation are left out, so it may be off by a few powers of ten. It's for a defect that is already there.", "at_100_C": {"easiest direction": {"r²SCAN": -3.3, "PBEsol": -1.3, "RPBE": -0.9, "spread": 2.4}, "perfect crystal": {"r²SCAN": 7.2, "PBEsol": 7.4, "RPBE": 7.8, "spread": 0.6}}, "at_400_C": {"easiest direction": {"r²SCAN": 4.2, "PBEsol": 5.3, "RPBE": 5.5, "spread": 1.3}, "perfect crystal": {"r²SCAN": 10.0, "PBEsol": 10.1, "RPBE": 10.3, "spread": 0.3}}}}, "structures": {"of": "the Si interstitial, at the interface, relaxed in r²SCAN", "cell_A": [[11.2827, 3.9183, 0.0], [2.2264, 11.755, 0.0], [-0.1415, 0.4858, 22.0889]], "interface_at_z_A": 11.04, "symbols": "Mo Mo Mo Mo Mo Mo Mo Ru Ru Ru Ru Ru Ru Ru Ru Ru Ru Ru Ru Ru Ru Ru Ru Ru Ru Ru Si Si Si Si Si Si Si Si Si Si Si Si Si Si Mo Mo Mo Mo Mo Mo Mo Mo Mo Mo Mo Mo Mo Mo Mo Mo Mo Mo Mo Mo Mo Mo Mo Mo Mo Mo Mo Mo Mo Mo Mo Mo Mo Mo Mo Ru Ru Ru Ru Ru Ru Ru Ru Ru Ru Ru Ru Ru Ru Ru Ru Ru Ru Ru Ru Ru Ru Ru Ru Ru Ru Ru Ru Ru Ru Ru Ru Ru Ru Ru Ru Ru Ru Ru Ru Ru Ru Ru Ru Ru Ru Ru Ru Ru Ru Ru Ru Ru Ru Ru Ru Ru Si Si Si Si Si Si Si Si Si Si Si Si Si Si Si Si Si Si Si Si Si Si Si Si Si Si Si Si Si Si Si Si Si Si Si Si Si Si Si Si Si Si Si Si Si Si Si Si Si Si Si Si Si Si Si Si Si Si Si Si Si Si Si Si Si Si Si Si Si Si Si", "lowest_form_A": [[2.5, 11.25, 20.72], [2.5, 3.48, 20.75], [7.04, 3.48, 20.78], [4.81, 7.43, 20.72], [9.29, 7.38, 20.77], [6.96, 11.34, 20.73], [11.53, 11.27, 20.73], [3.4, 9.28, 18.56], [11.99, 13.38, 18.61], [1.87, 7.05, 18.46], [3.05, 4.6, 18.41], [10.33, 11.2, 18.42], [11.6, 8.72, 18.48], [1.46, 2.29, 18.46], [7.72, 11.38, 18.33], [8.82, 8.96, 18.47], [10.04, 6.39, 18.44], [2.12, 11.88, 18.35], [6.13, 9.22, 18.63], [7.29, 6.72, 18.57], [8.41, 4.15, 18.4], [4.52, 6.76, 18.34], [5.79, 4.34, 18.43], [9.2, 13.72, 18.43], [4.15, 2.09, 18.53], [4.85, 11.59, 18.59], [4.72, 12.71, 20.68], [0.22, 2.16, 20.59], [4.75, 4.82, 20.56], [2.54, 6.05, 20.6], [9.34, 4.8, 20.55], [7.06, 5.98, 20.79], [7.12, 8.63, 20.69], [4.74, 10.0, 20.6], [11.5, 8.68, 20.88], [9.27, 10.03, 20.61], [9.26, 12.56, 20.56], [4.84, 2.19, 20.78], [2.46, 8.65, 20.67], [11.45, 14.01, 20.78], [3.78, 8.84, 0.86], [6.01, 12.77, 0.87], [10.54, 12.75, 0.87], [6.04, 4.94, 0.88], [10.57, 4.92, 0.88], [8.28, 8.86, 0.86], [1.54, 4.94, 0.88], [4.92, 6.88, 3.12], [7.16, 10.8, 3.12], [11.68, 10.8, 3.12], [7.19, 2.96, 3.13], [2.65, 10.8, 3.12], [9.43, 6.88, 3.13], [2.67, 2.96, 3.12], [6.06, 4.91, 5.37], [8.31, 8.83, 5.36], [1.54, 4.91, 5.37], [10.55, 12.75, 5.37], [3.78, 8.83, 5.37], [10.58, 4.92, 5.38], [6.03, 12.75, 5.38], [7.2, 2.95, 7.61], [9.46, 6.86, 7.61], [2.68, 2.95, 7.64], [11.69, 10.78, 7.61], [4.91, 6.85, 7.62], [2.66, 10.78, 7.63], [7.15, 10.78, 7.62], [10.55, 12.72, 9.82], [10.62, 4.88, 9.86], [6.02, 12.76, 9.89], [1.52, 4.86, 9.87], [6.09, 4.9, 9.81], [3.77, 8.81, 9.85], [8.33, 8.86, 9.8], [2.12, 10.26, 12.1], [10.7, 14.19, 12.16], [11.75, 11.87, 12.2], [1.73, 5.54, 12.28], [9.13, 12.12, 12.22], [10.25, 9.58, 12.08], [11.43, 7.03, 11.93], [6.49, 12.34, 12.34], [7.52, 9.9, 12.15], [8.88, 7.4, 12.12], [9.85, 4.85, 12.3], [4.88, 10.5, 11.79], [5.43, 8.05, 12.16], [7.12, 4.51, 12.34], [3.04, 7.68, 12.21], [4.45, 5.34, 12.1], [5.37, 2.82, 11.78], [2.83, 3.06, 12.07], [3.49, 12.56, 12.19], [3.4, 9.35, 14.24], [11.98, 13.43, 14.27], [1.78, 7.06, 14.37], [3.02, 4.57, 14.27], [10.37, 11.14, 14.25], [11.55, 8.69, 14.24], [1.46, 2.35, 14.26], [7.66, 11.38, 14.35], [8.81, 8.91, 14.25], [10.04, 6.47, 14.26], [2.16, 11.81, 14.28], [6.08, 9.22, 14.29], [7.24, 6.67, 14.18], [8.52, 4.11, 14.38], [4.51, 6.87, 14.26], [5.7, 4.33, 14.34], [9.16, 13.71, 14.27], [4.2, 2.15, 14.28], [4.91, 11.61, 14.26], [2.08, 10.22, 16.38], [10.65, 14.29, 16.39], [11.77, 11.87, 16.36], [1.7, 5.47, 16.38], [9.1, 12.1, 16.29], [10.24, 9.58, 16.37], [11.45, 7.13, 16.37], [6.31, 12.29, 16.4], [7.51, 9.77, 16.39], [8.71, 7.34, 16.33], [9.9, 4.89, 16.32], [4.79, 10.03, 16.36], [5.98, 7.57, 16.37], [7.16, 5.12, 16.38], [3.26, 7.79, 16.35], [4.43, 5.26, 16.3], [5.6, 2.78, 16.38], [2.89, 3.01, 16.37], [3.61, 12.49, 16.36], [6.02, 10.16, 0.83], [3.76, 11.45, 0.84], [6.07, 2.33, 0.89], [3.79, 3.62, 0.85], [12.82, 14.07, 0.87], [8.32, 3.62, 0.86], [8.32, 6.24, 0.87], [6.04, 7.55, 0.86], [1.53, 2.32, 0.86], [10.53, 7.53, 0.91], [10.55, 10.16, 0.85], [8.27, 11.46, 0.83], [3.8, 6.25, 0.83], [1.51, 7.54, 0.85], [7.18, 8.2, 3.11], [4.9, 9.49, 3.11], [9.43, 12.11, 3.11], [7.14, 13.41, 3.12], [2.67, 8.19, 3.11], [11.66, 13.4, 3.11], [9.46, 4.27, 3.12], [7.16, 5.57, 3.11], [4.91, 12.11, 3.12], [0.4, 1.65, 3.12], [11.71, 8.2, 3.12], [9.41, 9.49, 3.11], [4.93, 4.28, 3.12], [2.66, 5.57, 3.12], [8.32, 6.22, 5.37], [6.03, 7.52, 5.36], [10.57, 10.15, 5.37], [8.28, 11.44, 5.36], [3.8, 6.22, 5.37], [1.52, 7.52, 5.37], [12.82, 14.06, 5.37], [8.31, 3.6, 5.37], [6.05, 10.15, 5.38], [3.77, 11.44, 5.38], [1.56, 2.31, 5.38], [10.56, 7.52, 5.37], [6.07, 2.31, 5.38], [3.78, 3.6, 5.39], [9.47, 4.25, 7.65], [7.18, 5.55, 7.62], [11.71, 8.18, 7.63], [9.43, 9.49, 7.61], [4.93, 4.26, 7.63], [2.65, 5.55, 7.66], [2.66, 8.17, 7.65], [11.66, 13.38, 7.61], [7.21, 8.18, 7.58], [4.9, 9.48, 7.63], [4.91, 12.1, 7.67], [0.43, 1.64, 7.65], [9.42, 12.09, 7.63], [7.14, 13.39, 7.63], [12.74, 14.02, 9.83], [8.33, 3.64, 10.04], [1.56, 2.29, 10.0], [10.5, 7.61, 9.86], [8.38, 13.9, 9.75], [3.83, 3.65, 9.93], [3.75, 6.24, 9.98], [1.54, 7.47, 10.03], [6.86, 6.52, 11.6], [6.01, 7.6, 9.7], [6.14, 10.08, 9.88], [3.74, 11.42, 9.9], [10.54, 10.22, 9.81], [8.27, 11.39, 10.06], [8.43, 6.18, 9.85]], "top_of_the_easiest_route_A": [[2.5, 11.25, 20.72], [2.5, 3.48, 20.75], [7.04, 3.48, 20.78], [4.81, 7.43, 20.72], [9.29, 7.38, 20.77], [6.96, 11.34, 20.73], [11.53, 11.27, 20.73], [3.4, 9.28, 18.56], [11.99, 13.38, 18.61], [1.87, 7.05, 18.46], [3.05, 4.6, 18.41], [10.33, 11.2, 18.42], [11.6, 8.72, 18.48], [1.46, 2.29, 18.46], [7.72, 11.38, 18.33], [8.82, 8.96, 18.47], [10.04, 6.39, 18.44], [2.12, 11.88, 18.35], [6.13, 9.22, 18.63], [7.29, 6.72, 18.57], [8.41, 4.15, 18.4], [4.52, 6.76, 18.34], [5.79, 4.34, 18.43], [9.2, 13.72, 18.43], [4.15, 2.09, 18.53], [4.85, 11.59, 18.59], [4.72, 12.71, 20.68], [0.22, 2.16, 20.59], [4.75, 4.82, 20.56], [2.54, 6.05, 20.6], [9.34, 4.8, 20.55], [7.06, 5.98, 20.79], [7.12, 8.63, 20.69], [4.74, 10.0, 20.6], [11.5, 8.68, 20.88], [9.27, 10.03, 20.61], [9.26, 12.56, 20.56], [4.84, 2.19, 20.78], [2.46, 8.65, 20.67], [11.45, 14.01, 20.78], [3.79, 8.86, 0.86], [6.01, 12.79, 0.86], [10.54, 12.76, 0.87], [6.04, 4.96, 0.88], [10.57, 4.94, 0.88], [8.29, 8.88, 0.86], [1.54, 4.96, 0.87], [4.92, 6.92, 3.12], [7.16, 10.83, 3.12], [11.68, 10.83, 3.12], [7.19, 2.99, 3.12], [2.65, 10.83, 3.12], [9.44, 6.92, 3.13], [2.67, 3.0, 3.12], [6.06, 4.96, 5.37], [8.31, 8.88, 5.36], [1.55, 4.96, 5.36], [10.55, 12.8, 5.36], [3.79, 8.88, 5.37], [10.58, 4.96, 5.36], [6.04, 12.8, 5.37], [7.2, 3.02, 7.63], [9.44, 6.94, 7.59], [2.69, 3.01, 7.62], [11.71, 10.84, 7.61], [4.92, 6.92, 7.64], [2.68, 10.84, 7.62], [7.17, 10.85, 7.62], [10.58, 12.78, 9.81], [10.61, 5.12, 9.71], [6.05, 12.85, 9.87], [1.52, 4.91, 9.86], [6.07, 4.99, 9.86], [3.86, 8.84, 9.87], [8.32, 8.91, 9.82], [2.2, 9.7, 12.26], [10.57, 14.31, 12.16], [11.7, 11.81, 12.17], [1.71, 5.5, 12.28], [9.12, 12.12, 12.2], [10.22, 9.54, 12.08], [11.4, 7.08, 11.93], [6.31, 12.18, 12.25], [7.48, 9.85, 12.19], [8.65, 7.44, 12.17], [9.63, 5.18, 12.38], [4.83, 9.99, 12.19], [5.92, 7.52, 12.16], [7.15, 5.05, 12.22], [3.3, 7.52, 12.21], [4.39, 5.2, 12.16], [5.57, 2.85, 11.98], [2.84, 3.0, 12.04], [3.52, 12.44, 11.96], [3.43, 9.28, 14.36], [11.9, 13.4, 14.29], [1.82, 7.06, 14.34], [2.98, 4.52, 14.27], [10.35, 11.12, 14.25], [11.56, 8.7, 14.25], [1.44, 2.3, 14.24], [7.63, 11.38, 14.32], [8.81, 8.93, 14.3], [10.05, 6.57, 14.33], [2.14, 11.75, 14.21], [6.09, 9.11, 14.27], [7.28, 6.67, 14.27], [8.42, 4.14, 14.36], [4.57, 6.79, 14.27], [5.75, 4.34, 14.28], [9.13, 13.7, 14.26], [4.18, 2.08, 14.23], [4.86, 11.59, 14.27], [2.06, 10.2, 16.39], [10.63, 14.29, 16.39], [11.77, 11.86, 16.36], [1.7, 5.48, 16.38], [9.09, 12.1, 16.28], [10.25, 9.58, 16.39], [11.48, 7.13, 16.39], [6.3, 12.28, 16.38], [7.5, 9.78, 16.37], [8.7, 7.35, 16.37], [9.89, 4.87, 16.29], [4.81, 10.02, 16.4], [5.98, 7.55, 16.41], [7.16, 5.12, 16.4], [3.27, 7.74, 16.37], [4.44, 5.21, 16.28], [5.59, 2.77, 16.38], [2.89, 2.97, 16.34], [3.57, 12.47, 16.33], [6.03, 10.18, 0.84], [3.76, 11.47, 0.84], [6.07, 2.35, 0.89], [3.79, 3.64, 0.85], [12.82, 14.09, 0.87], [8.32, 3.64, 0.86], [8.32, 6.26, 0.88], [6.04, 7.56, 0.86], [1.53, 2.34, 0.86], [10.53, 7.55, 0.91], [10.55, 10.18, 0.85], [8.27, 11.48, 0.83], [3.8, 6.27, 0.83], [1.52, 7.55, 0.85], [7.18, 8.23, 3.11], [4.9, 9.52, 3.1], [9.43, 12.14, 3.11], [7.14, 13.44, 3.12], [2.67, 8.22, 3.1], [11.66, 13.43, 3.1], [9.46, 4.3, 3.11], [7.17, 5.6, 3.11], [4.92, 12.14, 3.11], [0.41, 1.68, 3.11], [11.71, 8.23, 3.12], [9.42, 9.52, 3.11], [4.94, 4.31, 3.12], [2.66, 5.6, 3.12], [8.32, 6.27, 5.37], [6.04, 7.56, 5.37], [10.58, 10.19, 5.38], [8.28, 11.48, 5.38], [3.81, 6.27, 5.37], [1.53, 7.56, 5.36], [12.83, 14.11, 5.36], [8.31, 3.65, 5.37], [6.06, 10.19, 5.38], [3.78, 11.48, 5.36], [1.57, 2.36, 5.36], [10.56, 7.57, 5.38], [6.08, 2.36, 5.38], [3.8, 3.65, 5.38], [9.47, 4.33, 7.62], [7.19, 5.62, 7.65], [11.71, 8.23, 7.63], [9.43, 9.54, 7.62], [4.94, 4.32, 7.65], [2.66, 5.6, 7.66], [2.69, 8.21, 7.62], [11.64, 13.45, 7.56], [7.21, 8.25, 7.59], [4.94, 9.53, 7.64], [4.94, 12.17, 7.64], [0.46, 1.72, 7.58], [9.43, 12.14, 7.65], [7.16, 13.46, 7.63], [12.64, 15.28, 11.3], [8.3, 3.72, 9.97], [1.57, 2.35, 9.99], [10.48, 7.71, 9.86], [8.39, 13.99, 9.83], [3.85, 3.68, 9.95], [3.8, 6.27, 9.98], [1.58, 7.43, 10.1], [8.34, 6.26, 10.04], [6.13, 7.58, 9.75], [6.1, 10.2, 10.06], [3.85, 11.41, 9.86], [10.55, 10.29, 9.84], [8.26, 11.46, 10.04], [1.61, 9.85, 9.62]]}, "notes_on_the_results": {"doubts": ["For the Si interstitial, at the interface: the host can rebuild around it into a structure that is 0.89 eV lower in r²SCAN, at the relaxations' settings. That was set aside, so its forms here are only metastable, and a route through rebuilt ones might have a lower top.", "For the Si interstitial, at the interface: it probably lies lower just beyond the searched zone, so it may not stay at the interface."]}, "run_times": ["search for forms and paths on the learned potential PET-MAD (203 atoms): 13,433 s on 16 vCPUs (AMD EPYC).", "r²SCAN relaxations of forms, paths and saddles in the DFT code, 31 runs (203 atoms): 214 to 9,432 s each on 16 vCPUs (AMD EPYC, AMD EPYC 9755, Intel Xeon, Intel Xeon Platinum 8259CL, Intel Xeon Platinum 8488C).", "search for forms and paths on the learned potential PET-MAD, 11 runs (82 to 203 atoms): 2 to 2,452 s each on 8 vCPUs (AMD EPYC, Intel Xeon).", "r²SCAN single point, with a search for lower electronic states, in the DFT code, 14 runs (203 atoms): 1,041 to 3,586 s each on 16 vCPUs (AMD EPYC, Intel Xeon).", "PBEsol stresses of the perfect crystal, for its lattice, in the DFT code (3 atoms): 20 s on 16 vCPUs (AMD EPYC).", "PBEsol single point, with a search for lower electronic states, in the DFT code, 3 runs (203 atoms): 511 to 596 s each on 16 vCPUs (AMD EPYC, Intel Xeon).", "RPBE stresses of the perfect crystal, for its lattice, in the DFT code (3 atoms): 19 s on 16 vCPUs (AMD EPYC).", "RPBE single point, with a search for lower electronic states, in the DFT code, 3 runs (203 atoms): 580 to 792 s each on 16 vCPUs (AMD EPYC, Intel Xeon).", "r²SCAN single point, with a search for lower electronic states, in the DFT code, 3 runs (202 to 433 atoms): 54 to 69 s each on one H100.", "PBEsol single point, with a search for lower electronic states, in the DFT code (202 atoms): 29 s on one H200.", "RPBE single point, with a search for lower electronic states, in the DFT code (202 atoms): 35 s on one H200.", "r²SCAN relaxations of forms, paths and saddles in the DFT code, 3 runs (82 atoms): 205 to 513 s each on 8 vCPUs (AMD EPYC).", "r²SCAN single point, with a search for lower electronic states, in the DFT code, 4 runs (81 to 82 atoms): 231 to 325 s each on 8 vCPUs (AMD EPYC).", "PBEsol single point, with a search for lower electronic states, in the DFT code, 5 runs (81 to 82 atoms): 78 to 208 s each on 8 vCPUs (AMD EPYC, Intel Xeon).", "RPBE single point, with a search for lower electronic states, in the DFT code, 5 runs (81 to 82 atoms): 97 to 155 s each on 8 vCPUs (AMD EPYC).", "r²SCAN relaxation (82 atoms): 74 s on 8 vCPUs (AMD EPYC).", "rev-vdW-DF2 stresses of the perfect crystal, for its lattice, in the DFT code (3 atoms): 36 s on 16 vCPUs (Intel Xeon).", "rev-vdW-DF2 single point, with a search for lower electronic states, in the DFT code, 2 runs (81 to 82 atoms): 112 to 113 s each on 8 vCPUs (AMD EPYC).", "r²SCAN relaxation (433 atoms): 16 s on one H100.", "PBEsol single point, with a search for lower electronic states, in the DFT code, 2 runs (432 to 433 atoms): 20 to 35 s each on one H100.", "RPBE single point, with a search for lower electronic states, in the DFT code, 2 runs (432 to 433 atoms): 19 to 32 s each on one H100.", "rev-vdW-DF2 single point, with a search for lower electronic states, in the DFT code, 2 runs (432 to 433 atoms): 23 to 34 s each on one H100."]}